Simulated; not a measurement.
{"material": "Pnma CaZrO₃(010) on P4mm BaTiO₃(100)", "family": "junctions of semiconductors and insulators", "design": {"substrate": "BaTiO3", "film": "CaZrO3", "fit": 1}, "method": "One abrupt interface between two stoichiometric slabs in vacuum, at 0 K, with the film strained to the substrate. Indices are on the axes of each space group's standard setting. Each crystal was relaxed beforehand in r²SCAN+rVV10 in VASP. The learned potential PET-MAD ranked its faces and endings, and with D3 chose the arrangement, and but for magnetic metals and some other magnets set the film's thinning and inner displacements and each slab's far face, which DFT holds as they are. r²SCAN+rVV10 in our DFT code (PAW, 480 eV, dipole correction) relaxed up to 6 Å on each side of the interface, and the same atoms of each slab alone, for up to three pairs of endings. The values are those of the pair with the highest work of separation less the cost of its two cuts, which is the potential's less what the bare slabs gain in DFT. Band edges are those of the unstrained bulk crystals in HSE06, plus any spin–orbit shift from r²SCAN in VASP, lined up by the atoms' potentials in each slab's middle, and followed to the interface along any field there.", "check_against_measurements": {"summary": "The valence offsets were compared with published measurements on 103 pairs, whatever face was measured, and the conduction offsets on 40, many of them derived from measured gaps. They were 0.91 and 0.93 eV off (root mean square). Half of the valence offsets were within 0.38 eV, but 19 missed by over 1 eV, and the worst by 3.9 eV. Sorted afterwards, those with a face that is said to be made neutral by a partly filled plane, or with a warning of a field, did no better than predicting no change, and those with a gap of over 6 eV were about 1.2 eV off. The work and the dipole are unchecked. About a fifth of the library was added after this comparison: most of its magnets, ordered alloys and semimetals, every crystal of over 24 atoms, and those with Pr, Nd or a noble gas.", "properties": {"valence offset": {"bar": "missed, with a mean error in a change of 0.92 eV, against a bar of 0.35 and 1.76 for predicting no change", "least_change_taken_as_resolved": "0.95 eV"}, "conduction offset": {"bar": "missed, with a mean error in a change of 0.70 eV, against a bar of 0.35 and 1.42 for predicting no change", "least_change_taken_as_resolved": "0.95 eV"}}}, "warnings": ["Nothing tests how far the two crystals would react in time, or whether this interface could be grown. Other faces, endings or oxygen contents can give very different values."], "caution": "Some of these results are doubtful; see the notes after them.", "substrate": {"formula": "BaTiO3", "space_group": "P4mm", "lattice_lengths_A": [3.976, 3.976, 4.038], "face": "(100)", "cells_in_the_ending": 1, "outer_planes_before_relaxing": "TiO₂, BaO at 2.0 Å", "on_the_relaxed_bare_face": "each element's outermost atom lies at a depth of 0.0 Å for O, 0.1 Å for Ti and 1.9 Å for Ba", "hse06_gap_eV": 3.28, "r2scan_rvv10_gap_without_spin_orbit_coupling_eV": 2.21, "spin_orbit_coupling_included": true, "bare_ionisation_energy_eV": 7.45, "bare_electron_affinity_eV": 4.17}, "film": {"formula": "CaZrO3", "space_group": "Pnma", "lattice_lengths_A": [5.766, 7.999, 5.572], "face": "(010)", "cells_in_the_ending": 1, "outer_planes_before_relaxing": "Ca₂O₂, O₂ at 1.5 Å, Zr₂ at 2.0 Å, O₂ at 2.5 Å", "on_the_relaxed_bare_face": "each element's outermost atom lies at a depth of 0.0 Å for O, 0.2 Å for Ca and 1.9 Å for Zr", "note": "The lattice lengths are the unstrained crystal's, and the bare levels the strained film's.", "hse06_gap_eV": 5.63, "r2scan_rvv10_gap_without_spin_orbit_coupling_eV": 4.57, "spin_orbit_coupling_included": true, "bare_ionisation_energy_eV": 5.86, "bare_electron_affinity_eV": 0.22}, "fit": "1 cell of CaZrO₃(010) on 2 of BaTiO₃(100), with [001] along [011], in 32.1 Å² and 100 atoms; the film is strained by +1.9% and −1.9% in the plane and +0.1% along its normal", "values": {"valence_offset_eV": -0.53, "conduction_offset_eV": 1.82, "work_of_separation_J_per_m2": 2.94, "shortest_distance_across_A": 1.91, "interface_dipole_eV": -2.13, "alignment": "straddling (type I), with the lower conduction edge in BaTiO₃ and the higher valence edge in BaTiO₃"}, "standard_errors": {}, "definitions": {"valence_offset_eV": "The film's valence edge less the substrate's.", "conduction_offset_eV": "The film's conduction edge less the substrate's.", "work_of_separation_J_per_m2": "The energy to part the interface into two relaxed slabs, with the film still strained.", "shortest_distance_across_A": "The shortest distance between an atom of the substrate and one of the film.", "interface_dipole_eV": "How far joining raises the film's levels against the substrate's, from where a common vacuum level puts them."}, "search": ["the learned potential PET-MAD, with D3's dispersion, relaxed 64 placings of 4 pairs of endings, and has a work of separation of 3.04 J/m² for this one", "BaTiO₃ ends, before relaxing and in one cell of its face, in TiO₂, BaO at 2.0 Å", "CaZrO₃ ends, before relaxing and in one cell of its face, in Ca₂O₂, O₂ at 1.5 Å, Zr₂ at 2.0 Å, O₂ at 2.5 Å"], "other_endings": ["in the same DFT with BaTiO₃ ending in BaO, TiO₂ at 2.0 Å and CaZrO₃ ending in O₂, Zr₂ at 0.5 Å, O₂ at 0.9 Å, Ca₂O₂ at 2.5 Å, which ranks 0.67 J/m² behind: valence offset −0.40 eV, conduction offset +1.95 eV, dipole +2.80 eV and work of separation 2.26 J/m², with a bare ionisation energy of 3.83 eV for BaTiO₃, a bare ionisation energy of 7.03 eV for CaZrO₃ and Zr–O nearest across (its joined cell's furthest atom, of O, moved 0.28 Å)", "in the same DFT with CaZrO₃ ending in O₂, Zr₂ at 0.5 Å, O₂ at 0.9 Å, Ca₂O₂ at 2.5 Å, which ranks 0.75 J/m² behind: valence offset −0.42 eV, conduction offset +1.92 eV, dipole −0.85 eV and work of separation 2.19 J/m², with a bare ionisation energy of 7.03 eV for CaZrO₃ and O–Ti nearest across (its joined cell's furthest atom, of O, moved 1.14 Å)"], "bonding": "shortest distance across 1.91 Å (O–Ti, the film's atom first); contacts within 1.17 times their covalent radii and 0.7 Å of both atoms' shortest: O–Ti 6.2 per nm² at 1.91 Å, Ca–O 18.7 per nm² at 2.46–2.67 Å", "structure": {"cell_A": [[3.976, 4.038, 0.0], [-3.976, 4.038, 0.0], [0.0, 0.0, 51.2]], "symbols": "Ba O Ti O O Ba O Ti O O Ba O Ti O O Ba O Ti O O Ba O Ti O O Ba O Ti O O Ba O Ti O O Ba O Ti O O Ba O Ti O O Ba O Ti O O O O Zr Zr O O Ca Ca O O O O Zr Zr O O Ca Ca O O O O Zr Zr O O Ca Ca O O O O Zr Zr O O Ca Ca O O O O Zr Zr O O Ca Ca O O", "substrate_atoms": 50, "positions_from_the_learned_potential_A": [[0.01, 0.02, 6.6], [-2.0, 6.01, 6.56], [2.0, 2.07, 8.45], [1.99, 3.97, 8.46], [-0.01, 1.98, 8.47], [0.0, 0.01, 10.51], [-1.99, 6.01, 10.5], [1.99, 2.09, 12.47], [1.99, 3.95, 12.47], [-0.0, 1.97, 12.47], [-0.0, 0.01, 14.46], [-1.99, 6.01, 14.46], [1.99, 2.09, 16.45], [1.99, 3.95, 16.45], [-0.0, 1.97, 16.45], [-0.0, 0.01, 18.43], [-1.99, 6.01, 18.43], [1.93, 2.08, 20.41], [2.01, 3.94, 20.44], [0.03, 1.98, 20.4], [0.01, 8.06, 22.38], [-2.05, 5.98, 22.42], [-1.86, 5.96, 24.41], [1.91, 4.07, 24.28], [-0.05, 1.94, 24.62], [0.01, 4.06, 6.6], [1.98, 6.01, 6.56], [-1.97, 2.07, 8.45], [-1.99, 3.97, 8.46], [-0.01, 6.02, 8.47], [0.0, 4.05, 10.51], [1.99, 6.01, 10.5], [-1.99, 2.09, 12.47], [-1.99, 3.95, 12.47], [-0.0, 6.01, 12.47], [-0.0, 4.05, 14.46], [1.99, 6.01, 14.46], [-1.99, 2.09, 16.45], [-1.99, 3.95, 16.45], [-0.0, 6.01, 16.45], [-0.0, 4.05, 18.43], [1.99, 6.01, 18.43], [-2.04, 2.09, 20.41], [-1.98, 3.95, 20.4], [0.04, 6.0, 20.45], [-0.0, 4.01, 22.39], [-1.92, 2.05, 22.42], [2.06, 5.88, 24.4], [-1.91, 4.1, 24.62], [-0.03, 6.14, 24.26], [1.56, 3.98, 44.52], [0.04, 6.47, 44.64], [-1.85, 6.06, 44.16], [1.94, 5.9, 44.17], [-1.71, 4.02, 43.81], [0.01, 1.73, 43.83], [0.13, 3.72, 42.37], [-3.68, 3.92, 42.38], [2.34, 2.54, 42.25], [1.42, 5.73, 42.25], [0.04, 1.55, 40.74], [-1.54, 3.98, 40.71], [2.03, 6.01, 40.25], [-1.95, 6.0, 40.25], [0.05, 6.41, 39.8], [1.63, 3.97, 39.82], [-0.09, 4.2, 38.26], [3.79, 4.11, 38.26], [-2.2, 5.4, 38.26], [-1.35, 2.21, 38.26], [1.64, 3.97, 36.7], [0.05, 6.4, 36.71], [-1.94, 5.99, 36.25], [2.04, 5.99, 36.25], [-1.53, 3.97, 35.81], [0.05, 1.53, 35.8], [0.19, 3.74, 34.25], [-3.69, 3.82, 34.25], [2.3, 2.54, 34.25], [1.45, 5.72, 34.25], [0.05, 1.53, 32.71], [-1.54, 3.97, 32.69], [2.04, 5.99, 32.25], [-1.94, 5.99, 32.25], [0.05, 6.41, 31.79], [1.63, 3.97, 31.81], [-0.09, 4.2, 30.22], [3.79, 4.1, 30.21], [-2.21, 5.38, 30.27], [-1.33, 2.21, 30.27], [1.65, 3.95, 28.68], [0.06, 6.36, 28.7], [-1.97, 5.96, 28.28], [-1.91, 1.98, 28.28], [-1.39, 3.96, 27.88], [0.05, 1.37, 27.86], [0.18, 3.86, 26.16], [0.16, 7.87, 26.15], [2.2, 2.42, 26.27], [1.56, 5.85, 26.26]], "relaxed_positions_A": [[0.01, 0.02, 6.6], [-2.0, 6.01, 6.56], [2.0, 2.07, 8.45], [1.99, 3.97, 8.46], [-0.01, 1.98, 8.47], [0.0, 0.01, 10.51], [-1.99, 6.01, 10.5], [1.99, 2.09, 12.47], [1.99, 3.95, 12.47], [0.0, 1.97, 12.47], [0.0, 0.01, 14.46], [-1.99, 6.01, 14.46], [1.99, 2.09, 16.45], [1.99, 3.95, 16.45], [0.0, 1.97, 16.45], [0.0, 0.01, 18.43], [-1.99, 6.01, 18.43], [1.93, 2.08, 20.43], [2.01, 3.94, 20.44], [0.03, 1.97, 20.4], [0.01, 8.06, 22.39], [-2.05, 5.98, 22.41], [-1.86, 5.96, 24.42], [1.92, 4.07, 24.28], [-0.05, 1.95, 24.62], [0.01, 4.06, 6.6], [1.98, 6.01, 6.56], [-1.97, 2.07, 8.45], [-1.99, 3.97, 8.46], [-0.01, 6.02, 8.47], [0.0, 4.05, 10.51], [1.99, 6.01, 10.5], [-1.99, 2.09, 12.47], [-1.99, 3.95, 12.47], [0.0, 6.01, 12.47], [0.0, 4.05, 14.46], [1.99, 6.01, 14.46], [-1.99, 2.09, 16.45], [-1.99, 3.95, 16.45], [0.0, 6.01, 16.45], [0.0, 4.05, 18.43], [1.99, 6.01, 18.43], [-2.03, 2.1, 20.43], [-1.98, 3.95, 20.4], [0.04, 6.0, 20.45], [-0.0, 4.01, 22.39], [-1.93, 2.05, 22.41], [2.05, 5.89, 24.42], [-1.92, 4.1, 24.62], [-0.03, 6.13, 24.26], [1.56, 3.98, 44.54], [0.03, 6.48, 44.65], [-1.85, 6.07, 44.18], [1.94, 5.9, 44.18], [-1.72, 4.02, 43.82], [0.0, 1.73, 43.84], [0.12, 3.73, 42.39], [-3.69, 3.92, 42.39], [2.34, 2.54, 42.27], [1.42, 5.73, 42.27], [0.04, 1.55, 40.76], [-1.55, 3.98, 40.72], [2.02, 6.01, 40.26], [-1.95, 6.0, 40.26], [0.05, 6.41, 39.81], [1.63, 3.97, 39.83], [-0.1, 4.2, 38.27], [3.79, 4.12, 38.27], [-2.2, 5.4, 38.27], [-1.35, 2.22, 38.27], [1.63, 3.97, 36.71], [0.05, 6.4, 36.73], [-1.94, 5.99, 36.27], [2.03, 5.99, 36.27], [-1.54, 3.97, 35.83], [0.04, 1.53, 35.81], [0.19, 3.74, 34.26], [-3.7, 3.82, 34.26], [2.29, 2.54, 34.27], [1.45, 5.72, 34.27], [0.04, 1.53, 32.72], [-1.54, 3.97, 32.71], [2.03, 5.99, 32.26], [-1.94, 5.99, 32.26], [0.05, 6.41, 31.81], [1.63, 3.97, 31.82], [-0.09, 4.21, 30.24], [3.78, 4.1, 30.24], [-2.22, 5.39, 30.27], [-1.34, 2.22, 30.27], [1.64, 3.96, 28.68], [0.05, 6.38, 28.7], [-1.98, 5.96, 28.29], [-1.92, 1.99, 28.29], [-1.41, 3.97, 27.87], [0.04, 1.39, 27.85], [0.19, 3.85, 26.17], [0.16, 7.86, 26.16], [2.2, 2.42, 26.27], [1.57, 5.84, 26.27]], "largest_force_eV_per_A": 0.033}, "notes_on_the_results": {"warnings": ["The slab of CaZrO₃ carries a field, by which its levels are put 0.13 eV lower at the interface than in its middle. The values are less sure for that."]}, "run_times": ["structure search with the learned potential PET-MAD and D3 (100 atoms): 356 s on 16 vCPUs (AMD EPYC).", "r²SCAN+rVV10 potentials and edges of a bulk crystal in our DFT code, 2 runs (5 to 20 atoms): 6 to 7 s each on 16 vCPUs (AMD EPYC, Intel Xeon).", "HSE06 band edges of a bulk crystal in our DFT code (5 atoms): 14 s on 16 vCPUs (Intel Xeon).", "HSE06 band edges of a bulk crystal in our DFT code (20 atoms): 22 s on 60 vCPUs (AMD EPYC).", "r²SCAN+rVV10 relaxation of a slab in our DFT code, 7 runs (50 to 100 atoms): 46 to 326 s each on 16 vCPUs (AMD EPYC, Intel Xeon).", "r²SCAN+rVV10 single point of a slab in our DFT code, 7 runs (50 to 100 atoms): 18 to 82 s each on 16 vCPUs (AMD EPYC, Intel Xeon)."]}